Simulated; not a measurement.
{"title": "Ta dissolved in ordered Ti₂CN", "series": ["Guests in ordered Ti₂CN, between the sites", "Guests in ordered Ti₂CN, on the Ti site", "Ta in conducting nitrides, between the sites", "Ta in conducting nitrides, on a metal's site"], "method": "Plane-wave PAW DFT in our DFT code, in a neutral periodic cell of the ideal crystal, of fixed size, at 0 K, with no zero-point energy or spin–orbit coupling. The learned potential PET-OMat-S 1.0 proposed starting structures, and gives none of the values. r²SCAN relaxed them with quicker settings: a 2×2×2 k-mesh, a smearing of 0.2 eV, coarser grids, larger cores for a host's late metals, and plane waves that fade out around 390 eV. r²SCAN's energies are single points at those structures, on a 6×6×6 mesh (interpolated from a coarser one) with that cutoff at 510 eV and a search for lower electronic and magnetic states, and are extrapolated from a smearing of 0.1 eV to none. PBEsol, RPBE and optB86b-vdW gave single points on the coarse mesh, with spin only where r²SCAN has moments and with those structures stretched to each one's own lattice, and take r²SCAN's correction for the mesh. Tantalum has 13 valence electrons.", "definitions": "A solution energy is that of putting one guest atom in the crystal, and is positive where that costs energy. The guest comes from body-centred cubic Ta. A removed host atom joins its own pure element (hexagonal close-packed Ti; diamond; N₂ gas), so energies for different sites aren't for one equilibrium. A relaxation volume is by how much the defect would swell the crystal at a fixed shape (which the bulk modulus also assumes), from the cell's pressure. The strain energy is roughly what that swelling would take off the solution energy, and hasn't been taken off.", "known_errors": "These solution energies haven't been checked against measurements. In tests, a final mesh 1.6 times as dense moved 9 solution energies by 0.03 eV on average (0.9% of their size, and 0.06 eV at most). Cells of twice the size moved 15 solution energies by 0.05 eV on average (1.4% of their size, and 0.19 eV at most). VASP in our DFT code's place moved 9 solution energies by 0.01 eV on average (0.3% of their size, and 0.03 eV at most).", "host": {"name": "ordered Ti₂CN", "structure": "rock salt with C and N in the γ-LiFeO₂ order, as a model of the random alloy", "space_group": "I4_1/amd (141)", "r²SCAN lattice constants, Å": [4.272, 4.272, 8.582], "r²SCAN bulk modulus, GPa": 280, "supercell": "128 sites, at least 12.08 Å from their images", "formation energy, eV per atom": {"r²SCAN": -1.54, "PBEsol": -1.47, "RPBE": -1.24, "optB86b-vdW": -1.49}, "r²SCAN mean Bader charges, e": {"Ti": 1.83, "C": -1.9, "N": -1.76}}, "sites": {"on the Ti site": {"solution energy, eV": {"against pure Ti": {"r²SCAN": 0.92, "PBEsol": 0.81, "RPBE": 0.75, "optB86b-vdW": 0.85}}, "agreement": "r²SCAN, PBEsol, RPBE and optB86b-vdW put it from 0.75 to 0.92 eV, a spread of 18% of r²SCAN's value.", "in r²SCAN": {"guest's nearest atoms' distances, Å": {"C": [2.13, 2.16, 2.16], "N": [2.14, 2.14, 2.2]}, "guest's Bader charge, e": 2.15, "guest's Bader volume, Å³": 10.2, "guest's moment, μB": 0.0, "relaxation volume, Å³": 2.7, "those distances in the perfect crystal, Å": {"C": [2.12, 2.14, 2.14], "N": [2.14, 2.14, 2.17]}, "guest's distance from the site, Å": 0.02, "largest move of a host atom, Å": 0.03, "strain energy of the fixed cell, eV": 0.0, "atoms around the guest (x y z from it, Å)": "C 0.00 0.00 2.13; N 2.14 0.00 -0.04; N -2.14 0.00 -0.04; C 0.00 -2.16 -0.04; C 0.00 2.16 -0.04; N 0.00 0.00 -2.20; Ti 0.00 -2.15 2.10; Ti 0.00 2.15 2.10; Ti 2.15 0.00 2.15; Ti -2.15 0.00 2.15; Ti -2.15 -2.16 -0.06; Ti 2.15 -2.16 -0.06; Ti -2.15 2.16 -0.06; Ti 2.15 2.16 -0.06; Ti 0.00 -2.15 -2.17; Ti 0.00 2.15 -2.17; Ti -2.15 0.00 -2.23; Ti 2.15 0.00 -2.23"}}, "added, as an interstitial": {"solution energy, eV": {"r²SCAN": 9.11, "PBEsol": 8.85, "RPBE": 8.5, "optB86b-vdW": 8.74}, "agreement": "r²SCAN, PBEsol, RPBE and optB86b-vdW put it from 8.50 to 9.11 eV, a spread of 7% of r²SCAN's value.", "in r²SCAN": {"form": "The guest is on a site of Ti, 0.05 Å from its centre. Empty or shared site: Ti (4.2 Å from the guest). An atom of Ti (4.3 Å from the guest) lies off the sites, 1.85 Å from an atom of N. An atom of Ti (4.4 Å from the guest) lies off the sites, 1.85 Å from an atom of N.", "guest's nearest atoms' distances, Å": {"C": [2.12, 2.17, 2.27], "N": [2.14, 2.14, 2.2]}, "guest's Bader charge, e": 2.09, "guest's Bader volume, Å³": 10.5, "guest's moment, μB": 0.0, "relaxation volume, Å³": 24.8, "atoms around the guest (x y z from it, Å)": "C 0.03 0.00 2.12; N 0.03 2.14 -0.04; N 0.03 -2.14 -0.04; C 2.17 0.00 -0.04; N 0.03 0.00 -2.20; C -2.27 0.00 -0.04; Ti 2.18 0.01 2.09; Ti -2.09 -0.02 2.18; Ti -2.05 2.22 -0.10; Ti -2.04 -2.24 -0.04; Ti 2.16 2.14 -0.05; Ti 0.02 2.15 2.15; Ti 2.16 -2.14 -0.07; Ti 0.05 -2.15 2.16; Ti -2.05 0.04 -2.26; Ti 2.16 0.00 -2.17; Ti 0.03 -2.16 -2.23; Ti 0.05 2.17 -2.24", "strain energy of the fixed cell, eV": 0.43}}}, "run_times": ["r²SCAN relaxation of the perfect supercell, in our DFT code (128 atoms): 63 s on 16 vCPUs (AMD EPYC).", "r²SCAN single points at the full cutoff, on the fine mesh with a search for lower electronic states, and on the coarse mesh, in our DFT code, 6 runs (128 to 129 atoms): 909 to 2,583 s each on 16 vCPUs (AMD EPYC, AMD EPYC 9755, Intel Xeon).", "single points in PBEsol, RPBE, optB86b-vdW, in our DFT code, 3 runs (128 to 129 atoms): 143 to 994 s each on 8 vCPUs (AMD EPYC, AMD EPYC 9755).", "relaxations of a reference crystal or molecule in each functional, in our DFT code, 10 runs (1 to 8 atoms): 5 to 119 s each on 8 vCPUs (AMD EPYC).", "a search for single sites' forms with the learned potential PET-OMat-S 1.0, which only proposes structures (128 atoms): 42 s on 4 vCPUs (Intel Xeon).", "r²SCAN relaxations of one site, in our DFT code (128 atoms): 153 s on 8 vCPUs (AMD EPYC).", "a search for forms and paths with the learned potential PET-OMat-S 1.0, which only proposes structures, 2 runs (129 atoms): 3,084 to 4,533 s each on 8 vCPUs (AMD EPYC, Intel Xeon).", "a stretch of the search for the lowest path, which is many r²SCAN relaxations and elastic bands, in our DFT code, 5 runs (129 atoms): 2,158 to 5,510 s each on 16 vCPUs (AMD EPYC, Intel Xeon).", "r²SCAN single points at the full cutoff, on the fine mesh with a search for lower electronic states, and on the coarse mesh, in our DFT code (129 atoms): 1,075 s on 32 vCPUs (Intel Xeon)."]}